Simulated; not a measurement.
{"formula": "TlSr3RhO6", "space_group": "R-3c", "property": "effective masses", "method": {"name": "r²SCAN without spin–orbit coupling or phonons, as the bare bands' conductivity masses, averaged over each edge's carriers at 300 K", "program": "The DFT code and BoltzTraP2 26.3.1", "known_error": "We have no test on the edges of a gap that may lie between d levels, whose masses depend strongly on the functional."}, "notes": ["A carrier's mass is the harmonic mean over directions.", "The distance to the next band is the least at one k-point, among the states within 0.1 eV of the edge.", "Coordinates of k are in the reciprocal axes of the conventional cell."], "caution": "Some of these results are doubtful; see the notes after them.", "values": {"electron_mass_mₑ": 0.6, "electron_masses_by_direction_mₑ": {"in the ab plane": 0.62, "along c": 0.55}, "electron_density_of_states_mass_mₑ": 0.58, "effective_density_of_conduction_states_at_300_K_per_cm3": 1.1e+19, "conduction_bottom_at": "Γ", "distance_to_the_next_conduction_band_eV": 0.78, "hole_mass_mₑ": 2.9, "hole_masses_by_direction_mₑ": {"in the ab plane": 6.5, "along c": 1.4}, "hole_density_of_states_mass_mₑ": 6.5, "effective_density_of_valence_states_at_300_K_per_cm3": 4.2e+20, "valence_top_at": "zone-boundary point k = (0, 0.5, 1)", "distance_to_the_next_valence_band_eV": 0.03}, "structure": {"cell": {"a": 9.594, "c": 11.82}, "sites": [["Tl", "6a", 0, 0, 0.25], ["Sr", "18e", 0.3675, 0, 0.25], ["Rh", "6b", 0, 0, 0], ["O", "36f", 0.0206, 0.1774, 0.3917]], "relaxed_in": "r²SCAN", "starting_structure": "a guess, made by putting other elements into another crystal's structure, and relaxing or resizing it with learned potentials"}, "ground_state": {"method": "r²SCAN", "program": "dft", "energy_above_hull_meV_per_atom": 0, "magnetic_order": "none"}, "notes_on_the_results": {"notes": ["The gap of these bands, 0.89 eV, is well under HSE06's with spin–orbit coupling, 1.91, but HSE06 can overstate the gaps of such compounds, so either may be the nearer.", "The remaining notes are on the crystal's structure and ground state.", "In our tests on compounds of Rh, Ir, Pd, Pt or Au with oxygen or a halogen, so narrow a gap in r²SCAN was typically 45 to 65% narrower than HSE06's, which may itself be too wide."]}, "run_times": {"this_property": ["r²SCAN single point with band energies, 5 runs (22 atoms, 108 k-points): from 11 s (bands at 28 k-points) to 64 s (bands at 320 k-points) on 16 vCPUs (Intel Xeon), summing to 2.6 min.", "BoltzTraP2, band interpolation and Boltzmann transport (22 atoms, 6 bands, 420 irreducible k-points): 3 s on 4 vCPUs (AMD EPYC).", "Together these used 42 vCPU-minutes."]}}